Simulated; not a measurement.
{"series": "Adsorption of water and the alcohols, ROH, on GaN(0001), with three Cl for every four top Ga atoms", "what_changes": "the group R", "about": "These values are gathered from the members' own records, and the series may have further members that aren't given here. A pair of members is compared in the methods that have both. The methods disagree on it if two put it in opposite orders, each by more than any stated margin, and it's otherwise too close to tell if one is within that margin. Signs are counted likewise. A percentage is null where the mean size is within the margin. Agreement between methods doesn't show that they're right.", "quantities": [{"quantity": "adsorption energy, in eV", "methods_and_checks": ["Plane-wave PAW DFT, with one adsorbate in a periodic slab's cell. A learned potential proposed the poses, r²SCAN+rVV10 relaxed the best, and the other functionals took its lowest structure, which they relaxed again on metals and left as it was elsewhere, so another form may be lower in them. Each value is for the lowest structure found in which the adsorbate stays whole, counted from the clean slab and the free adsorbate, and is negative for binding. A member that reacted in every start, or in effect in its lowest structure, is missing. Reactions weren't searched for and no barrier was calculated, so a member with no remark on a lower product may be only metastable too. Members can also differ in their cell, as each one's coverage shows, and unlike surfaces in their slab's thickness and in how fully they're ended."], "members": [{"member": "H2O", "note": "1.0 per nm²; O bonded to the surface's Ga at 1.93 Å, hydrogen-bonded; its class is unchecked against measurements; its own record has a doubt", "r²SCAN+rVV10": -1.04, "rev-vdW-DF2": -0.79, "RPBE-D3": -0.69, "HSE06-D3": -1.01, "ωB97M-V": -1.01}, {"member": "MeOH", "note": "1.0 per nm²; O bonded to the surface's Ga at 1.96 Å, hydrogen-bonded; the search also met a lower product of a reaction, at -0.79 eV in r²SCAN+rVV10; its class is unchecked against measurements", "r²SCAN+rVV10": -0.64, "rev-vdW-DF2": -0.38, "RPBE-D3": -0.26, "HSE06-D3": -0.61, "ωB97M-V": -0.68}, {"member": "EtOH", "note": "1.0 per nm²; O bonded to the surface's Ga at 1.94 Å, hydrogen-bonded, with 2 Ga–Cl bonds of the slab opened; its class is unchecked against measurements", "r²SCAN+rVV10": -0.82, "rev-vdW-DF2": -0.51, "RPBE-D3": -0.52, "HSE06-D3": -0.8, "ωB97M-V": -0.89}], "agreement": {"margin": 0.05, "all methods": {"on_each_member's_sign": {"agree": 3, "disagree": 0}, "on_each_pair's_order": {"agree": 3, "disagree": 0}}, "rev-vdW-DF2 against r²SCAN+rVV10": {"on_each_member's_sign": {"agree": 3, "disagree": 0}, "on_each_pair's_order": {"agree": 3, "disagree": 0}, "mean_difference": 0.273, "mean_absolute_difference_as_percent_of_the_mean_size": 32.8, "mean_absolute_difference_in_changes_between_members_as_percent_of_their_mean_size": 15.0}, "RPBE-D3 against r²SCAN+rVV10": {"on_each_member's_sign": {"agree": 3, "disagree": 0}, "on_each_pair's_order": {"agree": 3, "disagree": 0}, "mean_difference": 0.343, "mean_absolute_difference_as_percent_of_the_mean_size": 41.2, "mean_absolute_difference_in_changes_between_members_as_percent_of_their_mean_size": 20.0}, "HSE06-D3 against r²SCAN+rVV10": {"on_each_member's_sign": {"agree": 3, "disagree": 0}, "on_each_pair's_order": {"agree": 3, "disagree": 0}, "mean_difference": 0.0267, "mean_absolute_difference_as_percent_of_the_mean_size": 3.2, "mean_absolute_difference_in_changes_between_members_as_percent_of_their_mean_size": 2.5}, "ωB97M-V against r²SCAN+rVV10": {"on_each_member's_sign": {"agree": 3, "disagree": 0}, "on_each_pair's_order": {"agree": 3, "disagree": 0}, "mean_difference": -0.0267, "mean_absolute_difference_as_percent_of_the_mean_size": 5.6, "mean_absolute_difference_in_changes_between_members_as_percent_of_their_mean_size": 25.0}}}]}